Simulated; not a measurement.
{"material": "F-43m AlP(110) on R-3m AgInO₂(01-12)", "family": "junctions of semiconductors and insulators", "design": {"substrate": "AgInO2", "film": "AlP", "fit": 1}, "method": "One abrupt interface between two stoichiometric slabs in vacuum, at 0 K, with the film strained to the substrate. Indices are on the axes of each space group's standard setting. Each crystal was relaxed beforehand in r²SCAN+rVV10 in VASP. The learned potential PET-MAD ranked its faces and endings, and with D3 chose the arrangement, and but for magnetic metals and some other magnets set the film's thinning and inner displacements and each slab's far face, which DFT holds as they are. r²SCAN+rVV10 in our DFT code (PAW, 480 eV, dipole correction) relaxed up to 6 Å on each side of the interface, and the same atoms of each slab alone, for up to three pairs of endings. The values are those of the pair with the highest work of separation less the cost of its two cuts, which is the potential's less what the bare slabs gain in DFT. Band edges are those of the unstrained bulk crystals in HSE06, plus any spin–orbit shift from r²SCAN in VASP, lined up by the atoms' potentials in each slab's middle, and followed to the interface along any field there.", "check_against_measurements": {"summary": "The valence offsets were compared with published measurements on 103 pairs, whatever face was measured, and the conduction offsets on 40, many of them derived from measured gaps. They were 0.91 and 0.93 eV off (root mean square). Half of the valence offsets were within 0.38 eV, but 19 missed by over 1 eV, and the worst by 3.9 eV. Sorted afterwards, those with a face that is said to be made neutral by a partly filled plane, or with a warning of a field, did no better than predicting no change, and those with a gap of over 6 eV were about 1.2 eV off. The work and the dipole are unchecked. About a fifth of the library was added after this comparison: most of its magnets, ordered alloys and semimetals, every crystal of over 24 atoms, and those with Pr, Nd or a noble gas.", "properties": {"valence offset": {"bar": "missed, with a mean error in a change of 0.92 eV, against a bar of 0.35 and 1.76 for predicting no change", "least_change_taken_as_resolved": "0.95 eV"}, "conduction offset": {"bar": "missed, with a mean error in a change of 0.70 eV, against a bar of 0.35 and 1.42 for predicting no change", "least_change_taken_as_resolved": "0.95 eV"}}}, "known_limit": "Our DFT code often warns that a k-mesh, which is shifted off Γ, lacks the crystal's symmetry. For 107 bulk crystals with that warning, the HSE06 gaps were within 0.1 eV of VASP's. Its effect on the slabs is untested.", "warnings": ["Nothing tests how far the two crystals would react in time, or whether this interface could be grown. Other faces, endings or oxygen contents can give very different values."], "caution": "Some of these results are doubtful; see the notes after them.", "substrate": {"formula": "AgInO2", "space_group": "R-3m", "lattice_lengths_A": [3.275, 3.275, 18.912], "face": "(01-12)", "cells_in_the_ending": 1, "outer_planes_before_relaxing": "O, AgIn at 0.6 Å, O at 1.2 Å, O at 2.7 Å", "on_the_relaxed_bare_face": "each element's outermost atom lies at a depth of 0.0 Å for O, 0.6 Å for In and 0.7 Å for Ag", "hse06_gap_eV": 1.62, "r2scan_rvv10_gap_without_spin_orbit_coupling_eV": 0.7, "spin_orbit_coupling_included": true, "bare_ionisation_energy_eV": 6.28, "bare_electron_affinity_eV": 4.67}, "film": {"formula": "AlP", "space_group": "F-43m", "lattice_lengths_A": [5.464, 5.464, 5.464], "face": "(110)", "cells_in_the_ending": 1, "outer_planes_before_relaxing": "AlP, AlP at 1.9 Å", "on_the_relaxed_bare_face": "each element's outermost atom lies at a depth of 0.0 Å for P and 0.6 Å for Al", "note": "The lattice lengths are the unstrained crystal's, and the bare levels the strained film's.", "hse06_gap_eV": 2.27, "r2scan_rvv10_gap_without_spin_orbit_coupling_eV": 1.86, "spin_orbit_coupling_included": false, "bare_ionisation_energy_eV": 6.33, "bare_electron_affinity_eV": 4.07}, "fit": "3 cells of AlP(110) on 3 of AgInO₂(01-12), with [1-1-2] along [01-1-1], in 64.7 Å² and 168 atoms; the film is strained by +3.8% and −1.6% in the plane and −0.2% along its normal", "values": {"valence_offset_eV": 0.82, "conduction_offset_eV": 1.46, "work_of_separation_J_per_m2": 1.49, "shortest_distance_across_A": 1.77, "interface_dipole_eV": 0.87, "alignment": "staggered (type II), with the lower conduction edge in AgInO₂ and the higher valence edge in AlP"}, "standard_errors": {}, "definitions": {"valence_offset_eV": "The film's valence edge less the substrate's.", "conduction_offset_eV": "The film's conduction edge less the substrate's.", "work_of_separation_J_per_m2": "The energy to part the interface into two relaxed slabs, with the film still strained.", "shortest_distance_across_A": "The shortest distance between an atom of the substrate and one of the film.", "interface_dipole_eV": "How far joining raises the film's levels against the substrate's, from where a common vacuum level puts them."}, "search": ["the learned potential PET-MAD, with D3's dispersion, relaxed 32 placings, and has a work of separation of 1.44 J/m² for this one", "AgInO₂ ends, before relaxing and in one cell of its face, in O, AgIn at 0.6 Å, O at 1.2 Å, O at 2.7 Å", "AlP ends, before relaxing and in one cell of its face, in AlP, AlP at 1.9 Å"], "other_endings": [], "bonding": "shortest distance across 1.77 Å (Al–O, the film's atom first); contacts within 1.17 times their covalent radii and 0.7 Å of both atoms' shortest: Al–O 4.6 per nm² at 1.77–1.84 Å, P–Ag 3.1 per nm² at 2.46 Å, P–In 3.1 per nm² at 2.61–2.91 Å", "structure": {"cell_A": [[0.0, 6.582, 0.0], [-9.826, 0.0, 0.0], [0.0, 0.0, 56.0]], "symbols": "O Ag In O O Ag In O O Ag In O O Ag In O O Ag In O O Ag In O O Ag In O O Ag In O O Ag In O O Ag In O O Ag In O O Ag In O O Ag In O O Ag In O O Ag In O O Ag In O O Ag In O O Ag In O O Ag In O O Ag In O O Ag In O O Ag In O O Ag In O O Ag In O O Ag In O O Ag In O O Ag In O Al P Al P Al P Al P Al P Al P Al P Al P Al P Al P Al P Al P Al P Al P Al P Al P Al P Al P Al P Al P Al P Al P Al P Al P Al P Al P Al P Al P Al P Al P", "substrate_atoms": 108, "positions_from_the_learned_potential_A": [[-6.55, 2.05, 6.91], [-6.55, 0.08, 7.6], [-4.91, 3.17, 7.54], [-6.55, 4.59, 8.01], [-4.91, 2.88, 9.68], [-4.91, 0.89, 10.26], [-6.55, 4.2, 10.18], [-4.91, 5.47, 10.79], [-6.55, 3.68, 12.31], [-6.55, 1.69, 12.9], [-4.91, 4.98, 12.9], [-6.55, 6.29, 13.5], [-4.91, 4.49, 15.02], [-4.91, 2.51, 15.62], [-6.55, 5.8, 15.62], [-4.91, 0.52, 16.22], [-6.55, 5.31, 17.74], [-6.55, 3.32, 18.34], [-4.91, 0.03, 18.34], [-6.55, 1.33, 18.93], [-4.91, 6.12, 20.46], [-4.91, 4.14, 21.05], [-6.55, 0.85, 21.05], [-4.91, 2.15, 21.65], [-6.55, 0.36, 23.18], [-6.55, 4.95, 23.77], [-4.91, 1.66, 23.77], [-6.55, 2.96, 24.37], [-4.95, 1.16, 25.88], [-4.88, 5.73, 26.48], [-6.54, 2.53, 26.47], [-4.86, 3.75, 27.18], [-6.63, 2.03, 28.57], [-6.6, 6.55, 28.79], [-4.87, 3.07, 29.27], [-6.46, 4.68, 29.7], [-3.28, 2.05, 6.91], [-3.27, 0.08, 7.6], [-1.64, 3.17, 7.54], [-3.28, 4.59, 8.01], [-1.64, 2.88, 9.68], [-1.64, 0.89, 10.26], [-3.28, 4.2, 10.18], [-1.64, 5.47, 10.79], [-3.28, 3.68, 12.31], [-3.28, 1.69, 12.9], [-1.64, 4.98, 12.9], [-3.28, 6.29, 13.5], [-1.64, 4.49, 15.02], [-1.64, 2.51, 15.62], [-3.28, 5.8, 15.62], [-1.64, 0.52, 16.22], [-3.28, 5.31, 17.74], [-3.28, 3.32, 18.34], [-1.64, 0.03, 18.34], [-3.28, 1.33, 18.93], [-1.64, 6.12, 20.46], [-1.64, 4.14, 21.05], [-3.28, 0.85, 21.05], [-1.64, 2.15, 21.65], [-3.28, 0.36, 23.18], [-3.28, 4.95, 23.77], [-1.64, 1.66, 23.77], [-3.28, 2.96, 24.37], [-1.66, 1.09, 25.86], [-1.62, 5.67, 26.6], [-3.27, 2.41, 26.5], [-1.61, 3.66, 27.28], [-3.37, 1.68, 28.53], [-2.77, 6.24, 29.75], [-1.57, 2.59, 29.25], [-2.94, 3.99, 30.16], [-0.0, 2.05, 6.91], [-9.83, 0.08, 7.6], [-8.19, 3.17, 7.54], [-0.0, 4.59, 8.01], [-8.19, 2.88, 9.68], [-8.19, 0.89, 10.26], [-9.83, 4.2, 10.18], [-8.19, 5.47, 10.79], [-9.83, 3.68, 12.31], [-9.83, 1.69, 12.9], [-8.19, 4.98, 12.9], [0.0, 6.29, 13.5], [-8.19, 4.49, 15.02], [-8.19, 2.51, 15.62], [-9.83, 5.8, 15.62], [-8.19, 0.52, 16.22], [-9.83, 5.31, 17.74], [-9.83, 3.32, 18.34], [-8.19, 0.03, 18.34], [-9.83, 1.33, 18.93], [-8.19, 6.12, 20.46], [-8.19, 4.14, 21.05], [-9.83, 0.85, 21.05], [-8.19, 2.15, 21.65], [-9.83, 0.36, 23.18], [0.0, 4.95, 23.77], [-8.19, 1.66, 23.77], [-9.83, 2.96, 24.37], [-8.14, 1.17, 25.86], [-8.23, 5.76, 26.45], [-0.01, 2.42, 26.43], [-8.25, 3.79, 27.14], [-9.74, 1.62, 28.36], [-9.52, 6.17, 29.19], [-8.22, 3.25, 29.22], [-9.63, 2.75, 30.66], [-3.33, 6.24, 48.51], [-2.31, 4.25, 49.09], [-3.08, 3.27, 47.09], [-2.23, 1.07, 47.01], [-3.09, 6.55, 45.07], [-2.24, 4.34, 45.1], [-3.08, 3.27, 43.16], [-2.23, 1.07, 43.16], [-3.08, 6.56, 41.23], [-2.23, 4.36, 41.23], [-3.08, 3.27, 39.31], [-2.23, 1.07, 39.31], [-3.08, 6.56, 37.38], [-2.23, 4.36, 37.38], [-3.07, 3.27, 35.46], [-2.25, 1.07, 35.46], [-3.14, 6.56, 33.52], [-2.18, 4.42, 33.59], [-3.14, 3.3, 31.81], [-2.22, 1.11, 31.69], [-6.6, 1.85, 48.51], [-5.58, 6.44, 49.09], [-6.35, 5.46, 47.09], [-5.5, 3.26, 47.01], [-6.37, 2.17, 45.07], [-5.52, 6.54, 45.1], [-6.36, 5.47, 43.16], [-5.5, 3.26, 43.16], [-6.36, 2.18, 41.23], [-5.5, 6.56, 41.23], [-6.36, 5.47, 39.31], [-5.5, 3.26, 39.31], [-6.36, 2.18, 37.38], [-5.5, 6.56, 37.38], [-6.35, 5.42, 35.42], [-5.48, 3.22, 35.47], [-6.38, 1.99, 33.63], [-5.54, 6.39, 33.4], [-6.54, 5.08, 31.49], [-5.46, 3.03, 31.81], [-0.05, 4.04, 48.51], [-8.86, 2.05, 49.09], [-9.63, 1.07, 47.09], [-8.78, 5.45, 47.01], [-9.64, 4.36, 45.07], [-8.79, 2.15, 45.1], [-9.63, 1.08, 43.16], [-8.78, 5.46, 43.16], [-9.63, 4.37, 41.23], [-8.78, 2.17, 41.23], [-9.63, 1.08, 39.31], [-8.78, 5.46, 39.31], [-9.63, 4.37, 37.38], [-8.78, 2.17, 37.38], [-9.66, 1.1, 35.48], [-8.77, 5.5, 35.44], [-9.62, 4.49, 33.45], [-8.74, 2.29, 33.68], [-9.7, 1.37, 31.79], [-8.85, 5.7, 31.51]], "relaxed_positions_A": [[-6.55, 2.05, 6.91], [-6.55, 0.08, 7.6], [-4.91, 3.17, 7.54], [-6.55, 4.59, 8.01], [-4.91, 2.88, 9.68], [-4.91, 0.89, 10.26], [-6.55, 4.2, 10.18], [-4.91, 5.47, 10.79], [-6.55, 3.68, 12.31], [-6.55, 1.69, 12.9], [-4.91, 4.98, 12.9], [-6.55, 6.29, 13.5], [-4.91, 4.49, 15.02], [-4.91, 2.51, 15.62], [-6.55, 5.8, 15.62], [-4.91, 0.52, 16.22], [-6.55, 5.31, 17.74], [-6.55, 3.32, 18.34], [-4.91, 0.03, 18.34], [-6.55, 1.33, 18.93], [-4.91, 6.12, 20.46], [-4.91, 4.14, 21.05], [-6.55, 0.85, 21.05], [-4.91, 2.15, 21.65], [-6.55, 0.36, 23.18], [-6.55, 4.95, 23.77], [-4.91, 1.66, 23.77], [-6.55, 2.96, 24.37], [-4.95, 1.16, 25.87], [-4.89, 5.74, 26.48], [-6.55, 2.53, 26.48], [-4.87, 3.76, 27.16], [-6.63, 2.06, 28.58], [-6.57, 6.59, 28.83], [-4.86, 3.09, 29.26], [-6.44, 4.71, 29.69], [-3.28, 2.05, 6.91], [-3.27, 0.08, 7.6], [-1.64, 3.17, 7.54], [-3.28, 4.59, 8.01], [-1.64, 2.88, 9.68], [-1.64, 0.89, 10.26], [-3.28, 4.2, 10.18], [-1.64, 5.47, 10.79], [-3.28, 3.68, 12.31], [-3.28, 1.69, 12.9], [-1.64, 4.98, 12.9], [-3.28, 6.29, 13.5], [-1.64, 4.49, 15.02], [-1.64, 2.51, 15.62], [-3.28, 5.8, 15.62], [-1.64, 0.52, 16.22], [-3.28, 5.31, 17.74], [-3.28, 3.32, 18.34], [-1.64, 0.03, 18.34], [-3.28, 1.33, 18.93], [-1.64, 6.12, 20.46], [-1.64, 4.14, 21.05], [-3.28, 0.85, 21.05], [-1.64, 2.15, 21.65], [-3.28, 0.36, 23.18], [-3.28, 4.95, 23.77], [-1.64, 1.66, 23.77], [-3.28, 2.96, 24.37], [-1.66, 1.08, 25.86], [-1.61, 5.69, 26.65], [-3.27, 2.41, 26.5], [-1.61, 3.67, 27.27], [-3.38, 1.69, 28.52], [-2.67, 6.21, 29.79], [-1.57, 2.58, 29.25], [-2.94, 3.99, 30.14], [-0.0, 2.05, 6.91], [-9.83, 0.08, 7.6], [-8.19, 3.17, 7.54], [0.0, 4.59, 8.01], [-8.19, 2.88, 9.68], [-8.19, 0.89, 10.26], [-9.83, 4.2, 10.18], [-8.19, 5.47, 10.79], [-9.83, 3.68, 12.31], [-9.83, 1.69, 12.9], [-8.19, 4.98, 12.9], [0.0, 6.29, 13.5], [-8.19, 4.49, 15.02], [-8.19, 2.51, 15.62], [-9.83, 5.8, 15.62], [-8.19, 0.52, 16.22], [-9.83, 5.31, 17.74], [-9.83, 3.32, 18.34], [-8.19, 0.03, 18.34], [-9.83, 1.33, 18.93], [-8.19, 6.12, 20.46], [-8.19, 4.14, 21.05], [-9.83, 0.85, 21.05], [-8.19, 2.15, 21.65], [-9.83, 0.36, 23.18], [0.0, 4.95, 23.77], [-8.19, 1.66, 23.77], [-9.83, 2.96, 24.37], [-8.14, 1.18, 25.85], [-8.23, 5.77, 26.46], [-0.01, 2.42, 26.44], [-8.25, 3.8, 27.13], [-9.75, 1.61, 28.36], [-9.52, 6.14, 29.17], [-8.22, 3.31, 29.22], [-9.61, 2.76, 30.65], [-3.34, 6.23, 48.52], [-2.31, 4.24, 49.11], [-3.08, 3.26, 47.1], [-2.23, 1.06, 47.02], [-3.1, 6.54, 45.08], [-2.25, 4.33, 45.11], [-3.09, 3.26, 43.17], [-2.23, 1.06, 43.17], [-3.09, 6.55, 41.25], [-2.23, 4.35, 41.25], [-3.09, 3.26, 39.32], [-2.23, 1.06, 39.32], [-3.09, 6.55, 37.39], [-2.23, 4.35, 37.39], [-3.08, 3.27, 35.48], [-2.26, 1.06, 35.46], [-3.15, 6.56, 33.53], [-2.18, 4.42, 33.59], [-3.14, 3.31, 31.8], [-2.21, 1.12, 31.69], [-6.61, 1.84, 48.52], [-5.59, 6.43, 49.11], [-6.36, 5.45, 47.1], [-5.51, 3.25, 47.02], [-6.38, 2.16, 45.08], [-5.53, 6.53, 45.11], [-6.37, 5.46, 43.17], [-5.51, 3.25, 43.17], [-6.37, 2.17, 41.25], [-5.51, 6.55, 41.25], [-6.37, 5.46, 39.32], [-5.51, 3.25, 39.32], [-6.37, 2.17, 37.39], [-5.51, 6.55, 37.39], [-6.36, 5.42, 35.43], [-5.49, 3.21, 35.48], [-6.37, 1.99, 33.64], [-5.55, 6.38, 33.39], [-6.51, 5.1, 31.49], [-5.46, 3.03, 31.8], [-0.06, 4.04, 48.52], [-8.87, 2.04, 49.11], [-9.63, 1.06, 47.1], [-8.78, 5.44, 47.02], [-9.65, 4.35, 45.08], [-8.8, 2.14, 45.11], [-9.64, 1.07, 43.17], [-8.78, 5.45, 43.17], [-9.64, 4.36, 41.25], [-8.78, 2.16, 41.25], [-9.64, 1.07, 39.32], [-8.78, 5.45, 39.32], [-9.64, 4.36, 37.39], [-8.78, 2.16, 37.39], [-9.67, 1.09, 35.49], [-8.78, 5.49, 35.44], [-9.62, 4.48, 33.45], [-8.74, 2.28, 33.69], [-9.69, 1.39, 31.78], [-8.83, 5.71, 31.5]], "largest_force_eV_per_A": 0.013}, "notes_on_the_results": {"warnings": ["The joined cell has rearranged, moving an atom of O in AgInO₂ by 2.0 Å, and another search could end elsewhere.", "The crystals have begun to react or mix, and the values include that. These atoms have lost at least half of their shortest bonds to their own crystal, and are bonded to the other: 1 Ag of AgInO₂ (from O to P)."]}, "run_times": ["structure search with the learned potential PET-MAD and D3 (168 atoms): 308 s on 16 vCPUs (AMD EPYC).", "r²SCAN+rVV10 potentials and edges of a bulk crystal in our DFT code, 2 runs (2 to 4 atoms): 7 to 12 s each on 16 vCPUs (AMD EPYC, Intel Xeon).", "HSE06 band edges of a bulk crystal in our DFT code, 2 runs (2 to 4 atoms): 4 to 6 s each on 16 vCPUs (AMD EPYC).", "r²SCAN+rVV10 relaxation of a slab in our DFT code, 3 runs (60 to 168 atoms): 23 to 554 s each on 16 vCPUs (AMD EPYC, Intel Xeon).", "r²SCAN+rVV10 single point of a slab in our DFT code, 3 runs (60 to 168 atoms): 60 to 290 s each on 16 vCPUs (AMD EPYC, Intel Xeon)."]}